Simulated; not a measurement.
{"series": "Substitutional Pt at the 1/2⟨110⟩ 60° dislocation in fcc elements", "what_changes": "the host", "about": "These values are gathered from the members' own records, and the series may have further members that aren't given here. A pair of members is compared in the methods that have both. The methods disagree on it if two put it in opposite orders, each by more than any stated margin, and it's otherwise too close to tell if one is within that margin. Signs are counted likewise. A percentage is null where the mean size is within the margin. Agreement between methods doesn't show that they're right.", "quantities": [{"quantity": "the binding energy at the best place found, in eV (positive for attraction)", "methods_and_checks": ["Plane-wave PAW DFT, on periodic arrays of dislocations 1 to 4 nm apart. PBEsol relaxed the structures, or RPBE those of Fe, Co and Ni, and the other methods are single points. This kind of calculation narrowly missed its check against measurements. r²SCAN gave 9 of 13 bindings within a factor of 1.5 (median error 18%), while H in Al, N in Fe, O in Ta and Ag in Al were 36 to 70% too weak. Differences between like cases had 13 of 16 signs right, but a median error of 53%, where 50% was allowed. That covers only the hosts Al, Fe, Ni, Cu, Ag, Ta and W."], "members": [{"member": "Al", "PBEsol": 0.26, "r²SCAN": 0.25, "RPBE": 0.25}, {"member": "Cu", "RPBE": 0.09}, {"member": "Rh", "PBEsol": 0.13, "r²SCAN": 0.12, "RPBE": 0.11}, {"member": "Ir", "PBEsol": 0.3}, {"member": "Au", "PBEsol": 0.03, "r²SCAN": 0.04, "RPBE": 0.05}]}]}